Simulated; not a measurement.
{"property": "how strain changes a point defect's energies", "host": "β-Ga2O3", "formula": "Ga2O3", "defect": "Hf on a site of Ga paired with Zn on a site of Ga", "symbol": "Hf_Ga–Zn_Ga", "method": "Plane-wave PAW DFT, in a supercell of 170 sites with one k-point away from Γ, Gaussian smearing of 0.01 eV and no symmetry, at 0 K and without vibrations, dispersion or spin–orbit coupling. Each charge starts from its own lowest site, structure and spin, which a search of many sites, rebonded shapes and random moves had found in r²SCAN and HSE06, without strain and with an older build. HSE06 relaxed the atoms to 0.005 eV/Å without strain, and to 0.01 at each strain of the series. DD-r²SCAN and r²SCAN each moved the atoms again, without strain. Each method has its own lattice and elastic constants, and its cutoff's middle is 510 eV in HSE06, 570 eV in DD-r²SCAN and 570 eV in r²SCAN. DD-r²SCAN is a dielectric-dependent global hybrid on r²SCAN, whose 26.5% of exact exchange is the inverse of r²SCAN's optical permittivity. G₀W₀ gives only the slope of the host's gap, on r²SCAN's orbitals and lattice and among 4×2×2 k-points, and warned that its gap or screening isn't converged. Each relaxed cell was searched for lower electronic states, with an open shell's net spin held. A strained one starts from the unstrained structure and magnetic order, so another form may come lower under strain. Dipoles come from the stress less the perfect supercell's, averaged over the defect's own symmetry. Charged formation energies have Kumagai and Oba's correction, with r²SCAN's static permittivity and its slope in the strain. Their dipoles take the band edge's own slope, in place of the program's estimated offset.", "known_error": "Against measurements, and as a share of their mean size, HSE06 missed the volumes of 12 dopants in Si, Ge, GaAs and diamond by 20% on average, the pressure shifts of 16 levels in Si, Ge, GaAs and InP by 19%, and the traceless dipoles of 6 defects in Si and diamond by 26%, with every clear sign right. Most of those levels' shifts are largely the band's own. No other host was checked, and so no oxide or nitride.", "definitions": "Strain and stress are positive in tension. The conventional cell's a lies along x and its b in the plane of x and y, and tensors are listed as xx, yy, zz, yz, xz and xy. The elastic dipole is minus the formation energy's slope in the strain, with the atoms' chemical potentials fixed. The relaxation volume is that energy's slope in the pressure, where 1 Å³ is 6.24 meV/GPa. It's the crystal's change of volume at a fixed number of sites. An atom's listed neighbours are only its nearest, and may leave out bonds that are over about a tenth longer. A charged defect's values depend on where its electrons go, and have the Fermi level tied to the valence band's top unless they name the conduction band. Where a strain splits either edge, dipoles and slopes take its mean, while the series takes the highest valence state and the lowest conduction one. Under biaxial strain the crystal is a film on the named plane with a free face, and under uniaxial stress a bar along the named direction with free sides, both by linear elasticity. The values hold only for the printed form and its copies under the host's symmetry. Any form on an unlike site or along an unlike bond wasn't strained, though it can lie close in energy and have slopes of the other sign.", "notes": ["All the methods share a supercell and k-point that needn't have the host's symmetry. Where an unpaired electron has nearly equal orbitals to choose from, that can pick one or turn the dipole."], "host_crystal": {"space_group": "C2/m", "a_b_c_Å": {"HSE06": [12.279, 3.042, 5.808], "DD-r²SCAN": [12.163, 3.017, 5.77], "r²SCAN": [12.256, 3.04, 5.809]}, "β_in_HSE06_degrees": 103.8, "volume_per_atom_Å3": {"HSE06": 10.53, "DD-r²SCAN": 10.28, "r²SCAN": 10.51}, "bulk_modulus_GPa": {"HSE06": 181, "DD-r²SCAN": 197, "r²SCAN": 181}, "elastic_constants_in_HSE06_GPa": {"C11": 246, "C12": 127, "C13": 135, "C15": -19, "C22": 357, "C23": 81, "C25": 14, "C33": 358, "C35": 8, "C44": 52, "C46": 18, "C55": 76, "C66": 99}, "band_gap_eV": {"HSE06": 4.19, "DD-r²SCAN": 5.74, "r²SCAN": 3.02}, "gap_under_pressure_meV_per_GPa": {"HSE06": 46.3, "DD-r²SCAN": 44.7, "r²SCAN": 45.0, "G₀W₀": 53.8}, "dipole_to_add_per_unit_charge_for_the_conduction_band_in_HSE06_eV": [8.4, 7.8, 9.0, 0.0, -0.6, 0.0]}, "states": [{"charge": 1, "net_spin_μB": 1, "structure_in_HSE06": {"point_group_within_0.04_Å": "1", "in_words": "One Zn has 4 O at 1.90 to 1.99 Å, and lies on a site of Ga, which in the perfect crystal has 4 neighbours at a mean 1.84 Å. One Hf has 6 O at 1.97 to 2.18 Å, and lies on a site of Ga, which in the perfect crystal has 6 neighbours at a mean 2.00 Å. The largest moments, in μB, are 0.65 on O.", "nearest_atoms_Å": ["Zn -0.02 0.73 -1.47", "Hf 0.03 -0.73 1.47", "O 1.37 0.77 -2.77", "O -1.12 -0.82 -1.62", "O 0.39 0.88 0.40", "O -1.07 2.37 -1.88", "O 0.38 -2.37 0.33", "O -1.99 -0.75 1.21", "O 1.99 -0.76 2.24", "O -0.12 0.79 3.01", "O -0.12 -2.29 3.00"]}, "Bader_charges_and_volumes_in_HSE06": "Zn +1.36 e and 9.9 Å³; Hf +2.76 e and 9.7 Å³; the perfect host's Ga +2.01 e and 7.7 Å³; the perfect host's O -1.34 e and 12.4 Å³", "elastic_dipole_eV": {"HSE06": [15.0, 14.9, 9.5, -0.4, 0.5, 0.2], "DD-r²SCAN": [15.6, 15.9, 11.7, -0.1, 0.4, 0.2], "r²SCAN": [12.6, 13.7, 9.0, -0.2, 0.5, 0.2]}, "relaxation_volume_Å3": {"HSE06": 11.9, "DD-r²SCAN": 11.9, "r²SCAN": 10.6}, "relaxation_volume_with_the_Fermi_level_at_the_conduction_band_Å3": {"HSE06": 19.3, "DD-r²SCAN": 19.1, "r²SCAN": 17.8}, "slopes_of_the_formation_energy": {"meV_per_%_of_biaxial_strain": {"(0 0 1)": {"HSE06": -241, "DD-r²SCAN": -243, "r²SCAN": -208}}, "meV_per_%_of_strain_under_uniaxial_stress": {"[1 0 0]": {"HSE06": -77, "DD-r²SCAN": -74, "r²SCAN": -59}}}}, {"charge": 0, "net_spin_μB": 0, "structure_in_HSE06": {"point_group_within_0.1_Å": "1", "in_words": "One Zn has 5 O at 1.99 to 2.15 Å and 1 O at 2.31 Å, and lies on a site of Ga, which in the perfect crystal has 6 neighbours at a mean 2.00 Å. One Hf has 6 O at 1.97 to 2.20 Å, and lies on a site of Ga, which in the perfect crystal has 6 neighbours at a mean 2.00 Å.", "nearest_atoms_Å": ["Zn 0.01 -1.55 0.00", "Hf -0.01 1.55 0.00", "O 0.41 0.09 -1.25", "O 0.42 -3.10 -1.17", "O -1.97 -1.43 -0.32", "O -2.02 1.59 -0.32", "O 0.33 3.19 -1.17", "O -0.14 0.15 1.55", "O 1.95 -1.43 0.79", "O 1.98 1.62 0.72", "O -0.14 -3.08 1.50", "O -0.15 3.17 1.48"]}, "Bader_charges_and_volumes_in_HSE06": "Zn +1.40 e and 8.5 Å³; Hf +2.76 e and 9.6 Å³", "elastic_dipole_eV": {"HSE06": [12.4, 13.9, 13.8, 0.0, 0.6, 0.0], "DD-r²SCAN": [13.4, 15.1, 14.9, -0.1, 0.6, 0.0], "r²SCAN": [11.9, 13.3, 13.3, 0.0, 0.5, 0.0]}, "relaxation_volume_Å3": {"HSE06": 11.7, "DD-r²SCAN": 11.6, "r²SCAN": 11.3}, "slopes_of_the_formation_energy": {"meV_per_%_of_biaxial_strain": {"(0 0 1)": {"HSE06": -180, "DD-r²SCAN": -193, "r²SCAN": -170}}, "meV_per_%_of_strain_under_uniaxial_stress": {"[1 0 0]": {"HSE06": -41, "DD-r²SCAN": -44, "r²SCAN": -39}}}}], "levels": [{"transition": "(+1/0)", "notes": ["These charges' lowest forms are different centres, on unlike sites, along unlike axes or with their parts exchanged. So this level and its shifts hold only if the defect can move from one to the other.", "In r²SCAN it lies outside the gap."], "above_the_valence_band_eV": {"HSE06": 0.6, "DD-r²SCAN": 1.28, "r²SCAN": -0.02}, "growth_of_its_distance_from_the_valence_band_meV_per_GPa": {"HSE06": -1, "DD-r²SCAN": -2, "r²SCAN": 4}, "growth_of_its_distance_from_the_conduction_band_meV_per_GPa": {"HSE06": 47, "DD-r²SCAN": 46, "r²SCAN": 41}}], "agreement_of_the_methods": "Each of the defect's volumes and slopes has 3 methods. Of the 8 that aren't close to zero, they agree on every sign, and their range is a median 12% of the largest size.", "series_in_HSE06": {"hydrostatic_pressure": {"volume_change_%": [-1.5, 0.0, 1.5], "pressure_GPa": [2.8, 0.0, -2.63], "band_gap_eV": [4.316, 4.19, 4.065], "charge_+1": {"change_in_formation_energy_meV": [203, 0, -200], "the_same_at_the_conduction_band_meV": [329, 0, -325], "mean_distance_from_Zn_to_its_4_nearest_O_Å": [1.92, 1.929, 1.94], "mean_distance_from_Hf_to_its_6_nearest_O_Å": [2.077, 2.083, 2.089]}, "charge_0": {"change_in_formation_energy_meV": [200, 0, -197], "mean_distance_from_Zn_to_its_5_nearest_O_Å": [2.058, 2.068, 2.079], "mean_distance_from_Hf_to_its_6_nearest_O_Å": [2.069, 2.076, 2.082]}, "(+1/0)_between_different_centres_above_the_valence_band_eV": [0.595, 0.598, 0.601]}, "biaxial_strain_on_(0 0 1)": {"strain_%": [-2.0, -1.0, 0.0, 1.0, 2.0], "stress_GPa": [-7.17, -3.62, 0.0, 3.62, 7.17], "volume_change_per_unit_strain": 1.39, "band_gap_eV": [4.386, 4.293, 4.19, 4.038, 3.861], "rise_of_the_valence_top_beyond_its_mean_slope_meV": [-2, -1, 0, 41, 98], "charge_+1": {"change_in_formation_energy_meV": [452, 235, 0, -203, -393], "the_same_at_the_conduction_band_meV": [648, 338, 0, -355, -722], "mean_distance_from_Zn_to_its_4_nearest_O_Å": [1.914, 1.921, 1.929, 1.939, 1.949], "mean_distance_from_Hf_to_its_6_nearest_O_Å": [2.069, 2.076, 2.083, 2.09, 2.097]}, "charge_0": {"change_in_formation_energy_meV": [349, 178, 0, -182, -366], "mean_distance_from_Zn_to_its_5_nearest_O_Å": [2.052, 2.06, 2.068, 2.078, 2.089], "mean_distance_from_Hf_to_its_6_nearest_O_Å": [2.064, 2.07, 2.076, 2.082, 2.088]}, "(+1/0)_between_different_centres_above_the_valence_band_eV": [0.495, 0.541, 0.598, 0.619, 0.625]}, "uniaxial_stress_along_[1 0 0]": {"strain_%": [-1.0, 0.0, 1.0], "stress_GPa": [-1.6, 0.0, 1.59], "volume_change_per_unit_strain": 0.39, "band_gap_eV": [4.221, 4.19, 4.157], "charge_+1": {"change_in_formation_energy_meV": [77, 0, -75], "the_same_at_the_conduction_band_meV": [108, 0, -108], "mean_distance_from_Zn_to_its_4_nearest_O_Å": [1.928, 1.929, 1.931], "mean_distance_from_Hf_to_its_6_nearest_O_Å": [2.081, 2.083, 2.084]}, "charge_0": {"change_in_formation_energy_meV": [42, 0, -41], "mean_distance_from_Zn_to_its_5_nearest_O_Å": [2.065, 2.068, 2.072], "mean_distance_from_Hf_to_its_6_nearest_O_Å": [2.074, 2.076, 2.077]}, "(+1/0)_between_different_centres_above_the_valence_band_eV": [0.563, 0.598, 0.632]}}, "run_times": ["HSE06 relaxation and search for lower states of the perfect supercell, in the DFT code (170 atoms): 29 s on one H200.", "HSE06 relaxation and search for lower states, in the DFT code, 2 runs (170 atoms): 37 to 41 s each on one H100.", "HSE06 relaxations and searches for lower states under strain of the perfect supercell, in the DFT code, 2 runs (170 atoms): 53 to 57 s each on one H200.", "HSE06 relaxations and searches for lower states under strain of the perfect supercell, in the DFT code (170 atoms): 91 s on one H100.", "HSE06 relaxations and searches for lower states under strain, in the DFT code, 2 runs (170 atoms): 201 to 319 s each on one H100.", "DD-r²SCAN relaxation and search for lower states of the perfect supercell, in the DFT code (170 atoms): 42 s on one H200.", "DD-r²SCAN relaxation and search for lower states, in the DFT code, 2 runs (170 atoms): 43 to 66 s each on one H100.", "r²SCAN relaxation and search for lower states of the perfect supercell, in the DFT code (170 atoms): 139 s on 8 vCPUs (AMD EPYC).", "r²SCAN relaxation and search for lower states, in the DFT code, 2 runs (170 atoms): 313 to 450 s each on 8 vCPUs (AMD EPYC 9755)."]}